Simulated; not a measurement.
{"subject": "A substitution in water: the Si–O bond of Si(OH)₃–OH, attacked in water by OH⁻, with 1 further water molecule", "context": "The molecule can be a dissolved product of etching. The etchant is met in TMAH, KOH and ammonia baths. Clusters and etchants are crossed systematically, so this needn't be a workable etch, and one step's rate isn't a film's etch rate.", "cluster_smiles": "O[Si:1](O)(O)[OH:2]", "etchant_smiles": "[OH-:3]", "numbered_atoms": "1 is the centre, 2 leaves it, and 3 or an atom like it attacks. Protons on N, O, S and halogens are free to move, so the names are of the starting forms.", "total_charge": -1, "method": {"search": "A learned potential (OrbMol-v2), with a correction for the solvent that we fitted to DFT, searched at random for the complexes, intermediates and saddles, with protons passing directly or by way of the other molecules. It kept only paths on which the named etchant breaks the named bond, though a water may bind the centre too, and which leave the cluster's other bonds whole. So an attack by another of the molecules, on another bond or on a capping group may be faster. Most of that search ran on a quicker network that we taught to copy the potential, which then refined the lowest. All structures are closed shells, so no path by way of radicals, or of the solid's own electrons and holes, was searched.", "structures_and_vibrations": "B3LYP-D4 in PySCF, in a C-PCM continuum of water with SMD's radii (but at least 2 Å for metals), then converged the lowest candidates, followed each saddle downhill to both its ends by relaxations in short steps, and gave the vibrations, by differences of its forces. Its basis is def2-SVP on H to F, and def2-TZVP on heavier atoms without the main groups' f functions, with diffuse functions on N, chalcogens and halogens. Every structure, vibration and energy here is from DFT or beyond. ", "energies": "Final energies are single points by PySCF, in the def2-TZVPD basis with density fitting, in SMD's continuum of water at 25 °C, with SMD18's radii for Br and I and at least 2 Å for each metal. Elements past Kr have def2's scalar-relativistic core potentials, and there is no other relativity, no spin–orbit coupling and no counterpoise correction. The second continuum is C-PCM, with 1.2 times the van der Waals radii (1.32 Å for H, and at least 2.4 Å for metals) and no surface tensions. The values in a vacuum are on the same structures. There most ions with two or more negative charges don't bind their last electrons, which only the basis holds in. CCSD(T) is a composite estimate of its basis limit in a vacuum, with ωB97M-V's solvation energy added: Hartree–Fock in quadruple zeta, MP2's correlation extrapolated from triple and quadruple zeta (both by PySCF), and Psi4's DLPNO-CCSD(T) less its local MP2 in triple zeta, with its normal cut-offs, but for a tight one on pairs and looser ones on triples. The bases are jun-cc-pV(n+d)Z for H, B to F and Al to Cl, cc-pwCVnZ for the d block, and aug-cc-pwCVnZ less its highest diffuse shell for the heavier p block, with core potentials from Cu on. The d block's outer cores and the heavier p block's d shells are correlated, and other cores are frozen. On 14 small reactions of ours, the local approximation was 0.014 eV (0.6% of their mean size) from canonical CCSD(T) on average, and at most 0.04 eV (3%), and bound every complex a little too weakly.", "charges_and_bond_orders": "Charges, Wiberg's bond orders (both in intrinsic atomic orbitals) and frontier levels are ωB97M-V's in SMD. Atoms are numbered by their lines in that point's own structure, and angles are in degrees.", "free_energies": "A free energy adds to each method's energy the zero-point and thermal terms of a rigid rotor and harmonic oscillator, with Grimme's free-rotor entropy for soft modes, at 1 mol/L. Each state is the lowest arrangement that was found for it, with no symmetry number or entropy of conformers, so values are for one bond. Changes of conformer and of hydrogen bonds, the moves of protons away from an intermediate's centre or within the reactants' and products' complexes, and a metal's uptake of water are all taken to be fast.", "barriers_and_rates": "The barrier is the largest rise in free energy along the path, from the separate reactants, their complex, or any intermediate that is reached before that rise's top. B3LYP-D4, with estimated thermal terms, judges which minima off the path are so reached. But where such a minimum seemed deep enough to raise the barrier, and its way in lay within about 30 kJ/mol of that top, ωB97M-V at 25 °C settles it for all methods. Every method's barrier is along the path that is lowest by ωB97M-V, which needn't be its own lowest. Rates are Eyring's, with no tunnelling or recrossing. The continuum is that of pure water at 25 °C at every temperature, which is a rough stand-in for a hot or concentrated bath, and its own entropy is counted in the energy. Bringing molecules together costs a gas's entropy here, so a barrier from the separate reactants probably grows too fast with temperature, by roughly 15 kJ/mol in 100 K, and these rates give no reliable activation energy."}, "known_errors": "These calculations missed their check against measurements, in every method. On 31 measured rates of molecules in water, ωB97M-V's barriers are 13 kJ/mol (17%) off on average, which is over a hundredfold in rate. It orders 49 of 53 clearly different pairs of molecules' rates rightly, but its differences are about as far off as the measured ones are large. Against 19 etch rates of Si, Ge and their compounds, each taken as one site's barrier, it's 27 kJ/mol (30%) off, and orders only 16 of 21 clear pairs rightly, so it doesn't predict selectivities. Its 22 activation energies are 30 kJ/mol (51%) too low on average. No molecule tested an oxidation, fluoride's attack on Si, or any bond of Si or Ge but Si–O, and nothing tested HfO₂, ZrO₂, a low-k film or any III–V compound but AlN. For Si–O bonds, ωB97M-V's barriers are 13 kJ/mol (19%) too high on average for four methylsiloxanes with H₃O⁺ and OH⁻, but 30 (30%) too low against six etch rates of silica. The continuum alone hydrates a small ion too weakly, so with few waters the separate reactants lie too high, by tens of kJ/mol where there are none, and the levels above them are too low. The barrier can still be much higher, with so little water to carry a proton or hydrate the group that leaves. Water's own path also runs in such a bath, so a barrier above water's doesn't mean that this etchant slows the step. In our own tests, three new searches in place of the one, with an earlier and less thorough way of following them up, moved 102 barriers by 4 kJ/mol (6%) on average, 13 of them by over 10, and by at most 26. Converging and vibrating the structures again in a triple-zeta basis on every atom moved 21 smaller cases' barriers by 1.2 kJ/mol (1.4%) on average, and by at most 4. The forces leave out the grid's response. Adding it, on a finer grid, moved 34 structures' free energies by 0.3 kJ/mol on average (0.4% of a typical barrier), and by at most 3.", "separate_reactants": {"about": "The zero of every level is the cluster alone at 1 mol/L, and the etchant together with its waters at 1 mol/L, each in the continuum.", "cluster": {"centre": "Si2", "centre's_charge": 1.97, "centre's_neighbours": [{"atoms": "Si2–O5", "group": "OH, which leaves", "length_ang": 1.635, "bond_order": 0.75, "charge": -0.92, "hydrogen_bonds_accepted": 0}, {"atoms": "Si2–O1", "group": "OH", "length_ang": 1.635, "bond_order": 0.75, "charge": -0.92, "hydrogen_bonds_accepted": 0, "angle_from_the_leaving_atom": 114}, {"atoms": "Si2–O3", "group": "OH", "length_ang": 1.635, "bond_order": 0.75, "charge": -0.92, "hydrogen_bonds_accepted": 0, "angle_from_the_leaving_atom": 101}, {"atoms": "Si2–O4", "group": "OH", "length_ang": 1.635, "bond_order": 0.75, "charge": -0.92, "hydrogen_bonds_accepted": 0, "angle_from_the_leaving_atom": 114}], "highest_filled_eV": -11.397, "lowest_empty_eV": 0.559}, "etchant_with_its_waters": {"molecules": "OH⁻ + H₂O", "highest_filled_eV": -9.357}}, "mechanism": "associative: the centre takes a new group, and the bond breaks afterwards", "lowest_path_found": [{"point": "the reactants' complex", "molecules": "SiH₃O₄⁻ + 2 H₂O", "free_energy_at_25_C_kJ_per_mol": {"ωB97M-V": -27.3, "PBE0-D3(BJ)": -29.8, "r²SCAN-D4": -31.7, "LC-ωPBE-D3(BJ)": -23.3, "CCSD(T)": -28.7, "ωB97M-V in C-PCM": -38.1}, "energy_without_thermal_terms_by_ωB97M-V_kJ_per_mol": -83.4, "centre": "Si2", "centre's_charge": 1.87, "centre's_neighbours": [{"atoms": "Si2–O5", "group": "OH, which leaves", "length_ang": 1.67, "bond_order": 0.67, "charge": -0.94, "hydrogen_bonds_accepted": 0}, {"atoms": "Si2–O1", "group": "OH", "length_ang": 1.655, "bond_order": 0.7, "charge": -0.97, "hydrogen_bonds_accepted": 0, "angle_from_the_leaving_atom": 104}, {"atoms": "Si2–O3", "group": "O", "length_ang": 1.581, "bond_order": 1.02, "charge": -1.16, "hydrogen_bonds_accepted": 1, "angle_from_the_leaving_atom": 115}, {"atoms": "Si2–O4", "group": "OH", "length_ang": 1.67, "bond_order": 0.68, "charge": -0.94, "hydrogen_bonds_accepted": 0, "angle_from_the_leaving_atom": 103}]}, {"point": "saddle 1", "what": "Between the two ends of its descents, Si2–O6 forms and H11 moves from O6 to O5.", "unstable_mode_per_cm": "217i", "that_mode_mostly_changes": ["Si2–O6"], "free_energy_at_25_C_kJ_per_mol": {"ωB97M-V": 20.6, "PBE0-D3(BJ)": 23.3, "r²SCAN-D4": 17.4, "LC-ωPBE-D3(BJ)": 26.9, "CCSD(T)": 22.6, "ωB97M-V in C-PCM": 4.4}, "energy_without_thermal_terms_by_ωB97M-V_kJ_per_mol": -37.6, "centre": "Si2", "centre's_charge": 1.9, "centre's_neighbours": [{"atoms": "Si2–O5", "group": "OH, which leaves", "length_ang": 1.661, "bond_order": 0.71, "charge": -0.94, "hydrogen_bonds_accepted": 0}, {"atoms": "Si2–O1", "group": "OH", "length_ang": 1.658, "bond_order": 0.71, "charge": -0.92, "hydrogen_bonds_accepted": 0, "angle_from_the_leaving_atom": 120}, {"atoms": "Si2–O3", "group": "OH", "length_ang": 1.65, "bond_order": 0.74, "charge": -0.94, "hydrogen_bonds_accepted": 0, "angle_from_the_leaving_atom": 117}, {"atoms": "Si2–O4", "group": "OH", "length_ang": 1.68, "bond_order": 0.66, "charge": -0.95, "hydrogen_bonds_accepted": 0, "angle_from_the_leaving_atom": 100}, {"atoms": "Si2–O6", "group": "OH", "length_ang": 2.358, "bond_order": 0.23, "charge": -0.98, "hydrogen_bonds_accepted": 1, "angle_from_the_leaving_atom": 77}]}, {"point": "intermediate 1", "what": "an adduct", "molecules": "SiH₅O₅⁻ + H₂O", "free_energy_at_25_C_kJ_per_mol": {"ωB97M-V": -14.2, "PBE0-D3(BJ)": -8.3, "r²SCAN-D4": -12.8, "LC-ωPBE-D3(BJ)": -10.2, "CCSD(T)": -15.5, "ωB97M-V in C-PCM": -24.8}, "energy_without_thermal_terms_by_ωB97M-V_kJ_per_mol": -76.3, "centre": "Si2", "centre's_charge": 1.86, "centre's_neighbours": [{"atoms": "Si2–O5", "group": "OH, which leaves", "length_ang": 1.781, "bond_order": 0.53, "charge": -0.92, "hydrogen_bonds_accepted": 1}, {"atoms": "Si2–O1", "group": "OH", "length_ang": 1.698, "bond_order": 0.66, "charge": -0.94, "hydrogen_bonds_accepted": 0, "angle_from_the_leaving_atom": 89}, {"atoms": "Si2–O3", "group": "OH", "length_ang": 1.698, "bond_order": 0.66, "charge": -0.94, "hydrogen_bonds_accepted": 0, "angle_from_the_leaving_atom": 89}, {"atoms": "Si2–O4", "group": "OH", "length_ang": 1.701, "bond_order": 0.66, "charge": -0.94, "hydrogen_bonds_accepted": 0, "angle_from_the_leaving_atom": 90}, {"atoms": "Si2–O6", "group": "OH", "length_ang": 1.772, "bond_order": 0.57, "charge": -0.98, "hydrogen_bonds_accepted": 0, "angle_from_the_leaving_atom": 177}]}, {"point": "saddle 2", "what": "Between the two ends of its descents, Si2–O5 breaks and H8 moves from O1 to O5.", "unstable_mode_per_cm": "218i", "that_mode_mostly_changes": ["Si2–O5"], "free_energy_at_25_C_kJ_per_mol": {"ωB97M-V": 20.4, "PBE0-D3(BJ)": 23.1, "r²SCAN-D4": 17.1, "LC-ωPBE-D3(BJ)": 26.7, "CCSD(T)": 22.4, "ωB97M-V in C-PCM": 4.1}, "energy_without_thermal_terms_by_ωB97M-V_kJ_per_mol": -37.8, "centre": "Si2", "centre's_charge": 1.89, "centre's_neighbours": [{"atoms": "Si2–O5", "group": "OH, which leaves", "length_ang": 2.357, "bond_order": 0.23, "charge": -0.98, "hydrogen_bonds_accepted": 1}, {"atoms": "Si2–O1", "group": "OH", "length_ang": 1.662, "bond_order": 0.71, "charge": -0.94, "hydrogen_bonds_accepted": 0, "angle_from_the_leaving_atom": 77}, {"atoms": "Si2–O3", "group": "OH", "length_ang": 1.658, "bond_order": 0.71, "charge": -0.92, "hydrogen_bonds_accepted": 0, "angle_from_the_leaving_atom": 84}, {"atoms": "Si2–O4", "group": "OH", "length_ang": 1.681, "bond_order": 0.66, "charge": -0.95, "hydrogen_bonds_accepted": 0, "angle_from_the_leaving_atom": 176}, {"atoms": "Si2–O6", "group": "OH", "length_ang": 1.65, "bond_order": 0.74, "charge": -0.94, "hydrogen_bonds_accepted": 0, "angle_from_the_leaving_atom": 84}]}, {"point": "the products' complex", "molecules": "SiH₃O₄⁻ + 2 H₂O", "free_energy_at_25_C_kJ_per_mol": {"ωB97M-V": -26.2, "PBE0-D3(BJ)": -28.7, "r²SCAN-D4": -30.6, "LC-ωPBE-D3(BJ)": -22.2, "CCSD(T)": -27.6, "ωB97M-V in C-PCM": -37.0}, "energy_without_thermal_terms_by_ωB97M-V_kJ_per_mol": -83.3, "centre": "Si2", "centre's_charge": 1.87, "centre's_neighbours": [{"atoms": "Si2–O5", "group": "OH₂, which leaves", "length_ang": 3.749, "bond_order": 0, "charge": -0.8, "hydrogen_bonds_accepted": 1}, {"atoms": "Si2–O1", "group": "OH", "length_ang": 1.655, "bond_order": 0.71, "charge": -0.97, "hydrogen_bonds_accepted": 0}, {"atoms": "Si2–O3", "group": "O", "length_ang": 1.581, "bond_order": 1.02, "charge": -1.16, "hydrogen_bonds_accepted": 1}, {"atoms": "Si2–O4", "group": "OH", "length_ang": 1.67, "bond_order": 0.68, "charge": -0.94, "hydrogen_bonds_accepted": 0}, {"atoms": "Si2–O7", "group": "OH", "length_ang": 1.67, "bond_order": 0.67, "charge": -0.94, "hydrogen_bonds_accepted": 0}]}], "barrier": {"at_25_C_kJ_per_mol": {"ωB97M-V": 47.9, "PBE0-D3(BJ)": 53.0, "r²SCAN-D4": 49.1, "LC-ωPBE-D3(BJ)": 50.3, "CCSD(T)": 51.3, "ωB97M-V in C-PCM": 42.4}, "range_over_the_methods_kJ_per_mol": 10.6, "that_range_as_percent_of_ωB97M-V's_barrier": 22, "by_ωB97M-V_it_runs": "from the reactants' complex to saddle 1", "its_parts_by_ωB97M-V_kJ_per_mol": {"energy_in_a_vacuum": 19.9, "the_continuum": 25.9, "zero_point_energy": -2.1, "thermal_enthalpy": -2.8, "minus_T_times_entropy": 7.0}, "the_same_rise_by_the_structures'_B3LYP-D4_kJ_per_mol": 61.8}, "rates": [{"celsius": 25, "barrier_by_ωB97M-V_kJ_per_mol": 47.9, "log10_of_the_rate_per_second_with_1_mol_per_L_of_etchant": {"ωB97M-V": 4.4, "PBE0-D3(BJ)": 3.5, "r²SCAN-D4": 4.2, "LC-ωPBE-D3(BJ)": 4.0, "CCSD(T)": 3.8, "ωB97M-V in C-PCM": 5.4}, "log10_of_the_dilute_rate_constant_from_the_separate_reactants_by_ωB97M-V_L_per_mol_s": 9.2}, {"celsius": 80, "barrier_by_ωB97M-V_kJ_per_mol": 48.9, "log10_of_the_rate_per_second_with_1_mol_per_L_of_etchant": {"ωB97M-V": 5.6, "PBE0-D3(BJ)": 4.9, "r²SCAN-D4": 5.5, "LC-ωPBE-D3(BJ)": 5.3, "CCSD(T)": 5.1, "ωB97M-V in C-PCM": 6.4}}], "starts_in_the_search": 11544, "series": ["Si–OH, with OH or OSiH₃ on the centre, in which what changes is the number of OSiH₃ groups on the centre", "Si–OH, with OH or F on the centre, in which what changes is the number of F groups on the centre", "Si(OH)₃ bound to a precursor's leftover group, in which what changes is the group that leaves", "Si–OH, with OH or CH₃ on the centre, in which what changes is the number of CH₃ groups on the centre", "Si(OH)₃–OH with each etchant"], "structures_ang": {"the separate cluster": ["O -0.570 -1.533 0.011", "Si 0.000 -0.001 0.001", "O -1.111 1.107 -0.460", "O 1.263 -0.134 -1.029", "O 0.416 0.558 1.480", "H -1.345 -1.737 0.555", "H -1.536 1.007 -1.324", "H 1.793 0.654 -1.218", "H 1.091 0.079 1.984"], "the reactants' complex": ["O 0.029 0.000 1.589", "Si -1.255 -0.195 0.563", "O -0.903 -0.802 -0.854", "O -2.362 -1.097 1.429", "O -1.960 1.318 0.512", "O 1.371 -0.285 -1.955", "O 2.344 0.801 0.327", "H 0.868 0.322 1.180", "H 0.465 -0.515 -1.536", "H -2.221 -2.055 1.421", "H -2.638 1.441 -0.168", "H 1.788 -1.136 -2.154", "H 2.082 0.441 -0.563", "H 2.390 1.762 0.208"], "saddle 1": ["O -1.034 -1.153 1.243", "Si 0.242 -0.104 1.097", "O -0.073 1.385 0.458", "O 0.326 0.275 2.732", "O 1.776 -0.701 0.873", "O 0.200 -0.788 -1.160", "O -0.635 1.299 -2.305", "H -1.331 -1.499 0.389", "H -0.269 1.448 -0.502", "H 1.054 0.859 2.984", "H 1.827 -0.969 -0.065", "H -0.126 -1.678 -1.357", "H -0.361 0.362 -1.965", "H -1.595 1.265 -2.421"], "intermediate 1": ["O 1.235 0.411 -1.080", "Si 0.402 -0.606 -0.006", "O 0.023 -2.231 -0.321", "O -0.145 0.061 1.461", "O -1.120 -0.124 -0.795", "O 1.946 -1.127 0.691", "O -1.795 2.468 -0.520", "H 0.642 0.898 -1.670", "H 0.715 -2.829 -0.005", "H 0.493 -0.081 2.174", "H -1.877 -0.647 -0.499", "H 2.586 -0.409 0.781", "H -1.548 1.506 -0.597", "H -1.555 2.708 0.387"], "saddle 2": ["O 1.398 0.915 -1.169", "Si -0.175 0.932 -0.632", "O -1.363 0.213 -1.538", "O -0.593 2.506 -1.046", "O 0.486 -1.291 -0.213", "O -0.395 0.980 1.003", "O -0.261 -1.571 2.180", "H 1.736 0.019 -0.980", "H -1.386 -0.748 -1.432", "H -0.001 3.194 -0.714", "H 0.285 -1.954 -0.890", "H -0.322 0.142 1.508", "H 0.525 -1.727 2.724", "H 0.067 -1.612 1.199"], "the products' complex": ["O -0.819 1.201 0.638", "Si -0.033 -0.045 1.392", "O 1.174 -0.671 0.586", "O 0.390 0.562 2.889", "O -1.009 0.915 -2.098", "O 1.137 -0.732 -1.989", "O -1.252 -1.127 1.759", "H -0.940 1.114 -0.339", "H 1.183 -0.710 -0.966", "H 1.189 1.109 2.907", "H -1.777 0.388 -2.367", "H 1.948 -0.300 -2.295", "H -0.959 -2.001 2.055", "H -0.232 0.298 -2.171"]}, "run_times": ["search by a learned potential (OrbMol-v2) plus a model of solvation (14 atoms): 992 s on 16 vCPUs (AMD EPYC).", "convergence of saddles, with the descents to their ends, by B3LYP-D4 in C-PCM water, in PySCF, 2 runs (14 atoms): 360 to 401 s each on 4 vCPUs (AMD EPYC).", "relaxation of the lowest candidates by B3LYP-D4 in C-PCM water, in PySCF, 6 runs (3 to 14 atoms): 17 to 265 s each on 4 vCPUs (AMD EPYC).", "vibrations by B3LYP-D4 in C-PCM water, in PySCF, 5 runs (14 atoms): 126 to 149 s each on 16 vCPUs (AMD EPYC, Intel Xeon).", "search by a learned potential (OrbMol-v2) plus a model of solvation, 3 runs (3 to 9 atoms): 10 to 234 s each on 4 vCPUs (AMD EPYC).", "vibrations by B3LYP-D4 in C-PCM water, in PySCF, 3 runs (3 to 9 atoms): 7 to 62 s each on 4 vCPUs (AMD EPYC).", "def2-TZVPD single points in PySCF, in four functionals in SMD water, and in ωB97M-V also in C-PCM and a vacuum, 8 runs (3 to 14 atoms): 18 to 225 s each on 4 vCPUs (AMD EPYC, Intel Xeon)."]}